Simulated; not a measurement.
{"property": "ideal tensile strength", "host": "Ru", "host_structure": "hcp", "load": "tension along [0 0 0 1]", "guest": "Nb on 1 of 16 Ru sites", "cell": "Ru15Nb", "series": ["The ideal strength of hcp Ru in tension along [0 0 0 1], with a guest on 1 of 16 Ru sites", "The ideal strength of hcp Ru in tension along [0 0 0 1], by its share of Nb on Ru sites"], "definition": "The crystal is stretched along [0 0 0 1], which is z, with its atoms and the other five stresses relaxed. The x axis is along [2 -1 -1 0]. The guests form an ordered, neutral superlattice, whether or not so much would dissolve. Its planes of guests can set the peak, so a random solution's strength may be quite different. The ideal strength is the first peak of the true stress against the engineering strain, along a path that keeps the cell's periodicity and the symmetry that the load leaves. It is an upper bound for a crystal with no defects, and real ones usually fail far below it.", "method": "r²SCAN, PBEsol and RPBE each relaxed the crystal and followed its own path, in VASP 6.6.1 (a patched build), in a cell of 16 atoms with 486 k-points and Methfessel–Paxton smearing of 0.2 eV. All values are from plane waves to 600 eV and the PAW datasets Ru_sv_GW and Nb_sv_GW. Stresses were corrected for the basis's Pulay stress. An optimiser of ours relaxed whatever the load's symmetry leaves free, until what was left should change the stress by about 1% or 0.02 GPa, though a point, even the peak, can be some 6% high where the crystal is about to give way. The highest point was then nudged, within that symmetry, and relaxed again more tightly. A fall of under 2% or 0.12 GPa isn't counted as a peak. The peak is the highest calculated point, so its strain can be off by half a step, and its stress can be about 2% low. The runs had no spin, and at the highest stress a start from parallel moments found no lower state. With no load, the cell was also relaxed from a shake, which found nothing over 0.015 eV lower. The pure host that it's compared with was followed in the same supercell, with only the symmetry of the guest's site, so that it too can give way by a soft phonon that those allow. The pure host's path, on its own usual k-mesh, was tested near its highest stress, and further back if it was unstable there. The test took the phonons by finite displacements (Phonopy), at the 18 wavevectors of a supercell of 36 atoms with 216 k-points, and long waves in every direction from the elastic constants under that stress. It misses instabilities at other wavevectors, and any that has healed by that strain. Wavevectors are in the conventional cell's reciprocal vectors. There is no spin–orbit coupling, zero-point motion or temperature.", "known_errors": "Values of this sort haven't been checked against measurements. In a sample of cases, a finer k-mesh with less smearing moved most peaks by under 1%, but several metals' by up to 7%. Where a curve pauses, the mesh can also decide whether that pause counts as the first peak, and so change the value severalfold. Single points in a second code, our DFT code, on the same structures gave most peak stresses within 2%, and all over 1 GPa within 6%. A metal's first slope is less certain than its peak. In tests of a metal with a guest, the finer mesh moved changes from the pure host of under 20% by up to 2 percentage points, so a smaller change means little.", "peak_stress_GPa": {"r2SCAN": 39.4, "PBEsol": 41.4, "RPBE": 35.0}, "agreement": "The methods span 6.4 GPa, or 17% of their mean size.", "strain_at_the_peak_percent": {"r2SCAN": 11.1, "PBEsol": 11.2, "RPBE": 11.2}, "how_the_path_ends": {"r2SCAN, PBEsol and RPBE": "The stress passes through a smooth peak."}, "earlier_instability": "Whether a distortion that the path forbids sets in earlier wasn't tested. In r²SCAN, in the pure host, the path becomes unstable at about 7.2% strain and 34.7 GPa, which is 65% of its highest stress of 53.2 in its own cell, by a soft phonon at q = (0, 0.333, 0). So the guest's cell may not reach its peak either.", "pure_host_peak_stress_on_the_same_k_points_GPa": {"r2SCAN": 45.5, "PBEsol": 47.7, "RPBE": 39.8}, "change_from_the_pure_host_percent": {"r2SCAN": -13.3, "PBEsol": -13.0, "RPBE": -12.0}, "agreement_on_the_change": "The methods agree on the sign. They span 1.3 percentage points, or 10% of their mean size.", "unstrained_crystal": {"space_group": "P-6m2 (187)", "conventional_cell_to_which_the_indices_refer_as_a_mean_over_the_supercell": {"r2SCAN": {"a_ang": 2.717, "c_ang": 4.298, "gamma": 120.0}, "PBEsol": {"a_ang": 2.704, "c_ang": 4.283, "gamma": 120.0}, "RPBE": {"a_ang": 2.747, "c_ang": 4.347, "gamma": 120.0}}, "volume_that_the_guest_adds_good_to_about_1_r2SCAN_ang3": 3.9, "structure_r2SCAN": {"cell_ang": [[5.433, 0.0, 0.0], [-2.717, 4.705, 0.0], [0.0, 0.0, 8.596]], "atoms_ang": ["Ru 1.378 0.773 3.264", "Ru 0.000 1.568 5.372", "Ru 1.378 0.773 7.481", "Ru -1.371 3.914 1.074", "Ru 0.000 3.160 3.264", "Ru -1.390 3.903 5.372", "Ru 0.000 3.160 7.481", "Ru 2.717 1.584 1.074", "Ru 4.055 0.773 3.264", "Ru 2.717 1.605 5.372", "Ru 4.055 0.773 7.481", "Ru 1.371 3.914 1.074", "Ru 2.717 3.137 3.209", "Ru 1.390 3.903 5.372", "Ru 2.717 3.137 7.536", "Nb 0.000 1.568 1.074"]}}, "path_r2SCAN": {"columns": ["strain_percent", "stress_GPa", "energy_meV_per_atom", "volume_change_percent", "strain_along_x_percent", "strain_along_y_percent", "the_Ru–Ru_bond_that_stretches_most_ang"], "rows": ["0.0 | -0.01 | 0.0 | 0.0 | 0.0 | 0.0 | 2.651", "1.0 | 5.44 | 2.2 | 0.5 | -0.2 | -0.2 | 2.667", "2.5 | 13.1 | 14.0 | 1.4 | -0.5 | -0.5 | 2.693", "5.0 | 24.0 | 53.2 | 2.9 | -1.0 | -1.0 | 2.738", "7.5 | 33.0 | 112.9 | 4.4 | -1.4 | -1.4 | 2.787", "8.8 | 36.4 | 149.0 | 5.2 | -1.6 | -1.6 | 2.823", "10.0 | 38.9 | 188.1 | 6.0 | -1.8 | -1.8 | 2.86", "11.1 | 39.4 | 224.0 | 6.6 | -2.0 | -2.0 | 2.936", "12.5 | 38.5 | 268.5 | 7.3 | -2.3 | -2.3 | 3.018", "15.0 | 37.1 | 345.0 | 8.6 | -2.8 | -2.8 | 3.137"]}, "path_PBEsol_strain_percent_and_stress_GPa": "0.0 0.03; 1.0 5.64; 2.5 13.5; 5.0 24.7; 7.5 34.1; 10.0 40.4; 11.2 41.4; 12.5 41.0; 15.0 39.6", "path_RPBE_strain_percent_and_stress_GPa": "0.0 0.0; 1.0 4.86; 2.5 11.6; 5.0 21.4; 7.5 29.4; 10.0 34.4; 11.2 35.0; 12.5 34.4; 15.0 33.1", "at_the_highest_stress_r2SCAN": {"space_group": "P-6m2 (187)", "stresses_xx_yy_zz_yz_xz_xy_GPa_tension_positive": [-0.04, -0.04, 39.4, 0.0, 0.0, 0.0], "bonds_in_the_cell_with_their_lengths_unstrained_and_here_ang": ["6 Ru–Ru: 2.65 to 2.94", "12 Ru–Ru: 2.69 to 2.95", "6 Ru–Nb: 2.71 to 2.97", "12 Ru–Ru: 2.63 to 2.72", "12 Ru–Ru: 2.64 to 2.73", "3 Ru–Ru: 2.65 to 2.63", "3 Ru–Ru: 2.69 to 2.65", "4 more sets", "6 Ru–Ru: 2.76 to 2.69", "3 Ru–Ru: 2.74 to 2.67", "3 Ru–Ru: 2.78 to 2.70"], "structure": {"cell_ang": [[5.323, 0.0, 0.0], [-2.662, 4.61, 0.0], [0.0, 0.0, 9.551]], "atoms_ang": ["Ru 1.347 0.759 3.720", "Ru 0.000 1.537 5.969", "Ru 1.347 0.759 8.218", "Ru -1.334 3.840 1.194", "Ru 0.000 3.092 3.720", "Ru -1.348 3.832 5.969", "Ru 0.000 3.092 8.218", "Ru 2.662 1.541 1.194", "Ru 3.976 0.759 3.720", "Ru 2.662 1.556 5.969", "Ru 3.976 0.759 8.218", "Ru 1.334 3.840 1.194", "Ru 2.662 3.073 3.455", "Ru 1.348 3.832 5.969", "Ru 2.662 3.073 8.483", "Nb 0.000 1.537 1.194"]}}, "run_times": ["r²SCAN relaxation of the crystal, in VASP, 2 runs (2 atoms): 38 to 491 s each on 16 vCPUs (AMD EPYC).", "r²SCAN relaxations of the crystal with its guest, in VASP (16 atoms): 3,840 s on 32 vCPUs (Intel Xeon).", "r²SCAN relaxations along the path, in VASP, 12 runs (16 atoms): 1,147 to 1,897 s each on 32 vCPUs (AMD EPYC, Intel Xeon).", "r²SCAN relaxations along the path, in VASP (2 atoms): 994 s on 16 vCPUs (AMD EPYC).", "r²SCAN phonons and stiffness of the unstrained crystal, in VASP (36 atoms): 9,406 s on 32 vCPUs (AMD EPYC).", "r²SCAN phonons and stiffness of the strained crystal, in VASP, 4 runs (36 atoms): 5,567 to 13,178 s each on 32 vCPUs (AMD EPYC, Intel Xeon).", "r²SCAN relaxation of the crystal, in VASP (16 atoms): 401 s on 32 vCPUs (Intel Xeon).", "r²SCAN single point at the peak, and a trial of moments, in VASP (16 atoms): 1,281 s on 32 vCPUs (AMD EPYC).", "PBEsol relaxation of the crystal, in VASP, 2 runs (16 atoms): 425 to 480 s each on 32 vCPUs (AMD EPYC, Intel Xeon).", "PBEsol relaxations along the path, in VASP, 8 runs (16 atoms): 1,202 to 1,837 s each on 32 vCPUs (AMD EPYC).", "RPBE relaxation of the crystal, in VASP, 2 runs (16 atoms): 313 to 788 s each on 32 vCPUs (AMD EPYC).", "RPBE relaxations along the path, in VASP, 8 runs (16 atoms): 881 to 1,871 s each on 32 vCPUs (AMD EPYC, Intel Xeon)."]}